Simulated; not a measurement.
{"series": "The slip by 1/6[1 1 -2] on (1 1 1), in the glide set in zinc-blende GaSb, by biaxial strain", "what_changes": "the biaxial strain", "about": "These values are gathered from the members' own records, and the series may have further members that aren't given here. A pair of members is compared in the methods that have both. The methods disagree on it if two put it in opposite orders, each by more than any stated margin, and it's otherwise too close to tell if one is within that margin. Signs are counted likewise. A percentage is null where the mean size is within the margin. Agreement between methods doesn't show that they're right.", "quantities": [{"quantity": "the highest energy on the straight path, in mJ/m²", "methods_and_checks": [{"for": ["−2% of biaxial strain", "+2% of biaxial strain"], "about": "r²SCAN relaxed a member in the DFT code, with plane waves and PAW, and any other functional is a single point on that structure, scaled to its own volume but for HSE06 and TASK. The strain lies in the fault's plane, and the crystal is free along the normal. The energy of slip hasn't been checked against measurements. The effect of strain or of carriers hasn't been checked against measurements."}, {"for": ["none"], "about": "r²SCAN relaxed a member in the DFT code, with plane waves and PAW, and any other functional is a single point on that structure, scaled to its own volume but for HSE06 and TASK. The energy of slip hasn't been checked against measurements."}], "members": [{"member": "−2% of biaxial strain", "r2SCAN": 1185.0, "HSE06": 1210.0, "PBEsol": 1110.0, "LDA": 1167.0}, {"member": "none", "note": "In HSE06 the DFT code warned of gap_may_close. That is a numerical caution on a cell with little or no gap, and not a finding.", "r2SCAN": 1115.0, "HSE06": 1137.0, "PBEsol": 1056.0, "LDA": 1111.0}, {"member": "+2% of biaxial strain", "note": "In HSE06 the DFT code warned of gap_may_close. That is a numerical caution on a cell with little or no gap, and not a finding.", "r2SCAN": 1028.0, "HSE06": 1058.0, "PBEsol": 977.0, "LDA": 1029.0}], "agreement": {"margin": 5.0, "all methods": {"on_each_member's_sign": {"agree": 3, "disagree": 0}, "on_each_pair's_order": {"agree": 3, "disagree": 0}}, "HSE06 against r2SCAN": {"on_each_member's_sign": {"agree": 3, "disagree": 0}, "on_each_pair's_order": {"agree": 3, "disagree": 0}, "mean_difference": 25.7, "mean_absolute_difference_as_percent_of_the_mean_size": 2.3, "mean_absolute_difference_in_changes_between_members_as_percent_of_their_mean_size": 5.1}, "PBEsol against r2SCAN": {"on_each_member's_sign": {"agree": 3, "disagree": 0}, "on_each_pair's_order": {"agree": 3, "disagree": 0}, "mean_difference": -61.7, "mean_absolute_difference_as_percent_of_the_mean_size": 5.6, "mean_absolute_difference_in_changes_between_members_as_percent_of_their_mean_size": 15.3}, "LDA against r2SCAN": {"on_each_member's_sign": {"agree": 3, "disagree": 0}, "on_each_pair's_order": {"agree": 3, "disagree": 0}, "mean_difference": -7.0, "mean_absolute_difference_as_percent_of_the_mean_size": 0.7, "mean_absolute_difference_in_changes_between_members_as_percent_of_their_mean_size": 12.1}}}]}